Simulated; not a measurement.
{"material": "R-3m CdCN₂(11-20) on C2/c LuNbO₄(110)", "family": "junctions of semiconductors and insulators", "design": {"substrate": "LuNbO4", "film": "CdCN2", "fit": 1}, "method": "One abrupt interface between two stoichiometric slabs in vacuum, at 0 K, with the film strained to the substrate. Indices are on the axes of each space group's standard setting. Each crystal was relaxed beforehand in r²SCAN+rVV10 in VASP. The learned potential PET-MAD ranked its faces and endings, and with D3 chose the arrangement, and but for magnetic metals and some other magnets set the film's thinning and inner displacements and each slab's far face, which DFT holds as they are. r²SCAN+rVV10 in our DFT code (PAW, 480 eV, dipole correction) relaxed up to 6 Å on each side of the interface, and the same atoms of each slab alone, for up to three pairs of endings. The values are those of the pair with the highest work of separation less the cost of its two cuts, which is the potential's less what the bare slabs gain in DFT. Band edges are those of the unstrained bulk crystals in HSE06, plus any spin–orbit shift from r²SCAN in VASP, lined up by the atoms' potentials in each slab's middle, and followed to the interface along any field there.", "check_against_measurements": {"summary": "The valence offsets were compared with published measurements on 103 pairs, whatever face was measured, and the conduction offsets on 40, many of them derived from measured gaps. They were 0.91 and 0.93 eV off (root mean square). Half of the valence offsets were within 0.38 eV, but 19 missed by over 1 eV, and the worst by 3.9 eV. Sorted afterwards, those with a face that is said to be made neutral by a partly filled plane, or with a warning of a field, did no better than predicting no change, and those with a gap of over 6 eV were about 1.2 eV off. The work and the dipole are unchecked. About a fifth of the library was added after this comparison: most of its magnets, ordered alloys and semimetals, every crystal of over 24 atoms, and those with Pr, Nd or a noble gas.", "properties": {"valence offset": {"bar": "missed, with a mean error in a change of 0.92 eV, against a bar of 0.35 and 1.76 for predicting no change", "least_change_taken_as_resolved": "0.95 eV"}, "conduction offset": {"bar": "missed, with a mean error in a change of 0.70 eV, against a bar of 0.35 and 1.42 for predicting no change", "least_change_taken_as_resolved": "0.95 eV"}}}, "known_limit": "Where our DFT code holds a lanthanide's 4f shell in the core, it uses pslibrary's PAW files with an added f projector. That projector was set by agreement with VASP, so a repeat in VASP isn't wholly independent. Our DFT code often warns that a k-mesh, which is shifted off Γ, lacks the crystal's symmetry. For 107 bulk crystals with that warning, the HSE06 gaps were within 0.1 eV of VASP's. Its effect on the slabs is untested.", "warnings": ["The 4f electrons of Lu are held in the core, as for a trivalent atom, by pslibrary's PAW files with an added f projector that was set by agreement with VASP.", "Nothing tests how far the two crystals would react in time, or whether this interface could be grown. Other faces, endings or oxygen contents can give very different values."], "caution": "Some of these results are doubtful; see the notes after them.", "substrate": {"formula": "LuNbO4", "space_group": "C2/c", "lattice_lengths_A": [6.954, 10.71, 5.019], "face": "(110)", "cells_in_the_ending": 1, "outer_planes_before_relaxing": "LuO, O₂ at 0.6 Å, Nb at 1.3 Å, O at 1.6 Å", "on_the_relaxed_bare_face": "each element's outermost atom lies at a depth of 0.0 Å for O, 0.5 Å for Lu and 1.3 Å for Nb", "hse06_gap_eV": 5.2, "r2scan_rvv10_gap_without_spin_orbit_coupling_eV": 4.1, "spin_orbit_coupling_included": true, "bare_ionisation_energy_eV": 6.51, "bare_electron_affinity_eV": 1.31}, "film": {"formula": "CdCN2", "space_group": "R-3m", "lattice_lengths_A": [3.533, 3.533, 14.586], "face": "(11-20)", "cells_in_the_ending": 1, "outer_planes_before_relaxing": "CdCN₂, CdCN₂ at 1.8 Å", "on_the_relaxed_bare_face": "each element's outermost atom lies at a depth of 0.0 Å for C, 0.0 Å for N and 0.1 Å for Cd", "note": "The lattice lengths are the unstrained crystal's, and the bare levels the strained film's.", "hse06_gap_eV": 3.6, "r2scan_rvv10_gap_without_spin_orbit_coupling_eV": 2.73, "spin_orbit_coupling_included": true, "bare_ionisation_energy_eV": 5.47, "bare_electron_affinity_eV": 1.87}, "fit": "3 cells of CdCN₂(11-20) on 3 of LuNbO₄(110), with [2-201] along [1-10], in 89.5 Å² and 276 atoms; the film is strained by +0.6% and −0.4% in the plane and +0.2% along its normal", "values": {"valence_offset_eV": 1.27, "conduction_offset_eV": -0.34, "work_of_separation_J_per_m2": 0.93, "shortest_distance_across_A": 2.21, "interface_dipole_eV": 0.22, "alignment": "straddling (type I), with the lower conduction edge in CdCN₂ and the higher valence edge in CdCN₂"}, "standard_errors": {}, "definitions": {"valence_offset_eV": "The film's valence edge less the substrate's.", "conduction_offset_eV": "The film's conduction edge less the substrate's.", "work_of_separation_J_per_m2": "The energy to part the interface into two relaxed slabs, with the film still strained.", "shortest_distance_across_A": "The shortest distance between an atom of the substrate and one of the film.", "interface_dipole_eV": "How far joining raises the film's levels against the substrate's, from where a common vacuum level puts them."}, "search": ["the learned potential PET-MAD, with D3's dispersion, relaxed 32 placings, and has a work of separation of 0.96 J/m² for this one", "LuNbO₄ ends, before relaxing and in one cell of its face, in LuO, O₂ at 0.6 Å, Nb at 1.3 Å, O at 1.6 Å", "CdCN₂ ends, before relaxing and in one cell of its face, in CdCN₂, CdCN₂ at 1.8 Å"], "other_endings": [], "bonding": "shortest distance across 2.21 Å (Cd–O, the film's atom first); contacts within 1.17 times their covalent radii and 0.7 Å of both atoms' shortest: Cd–O 2.2 per nm² at 2.21–2.25 Å, N–Lu 3.4 per nm² at 2.27–2.43 Å, C–Lu 1.1 per nm² at 2.79 Å", "structure": {"cell_A": [[-2.336, 5.942, 0.0], [-12.72, -5.942, 0.0], [0.0, 0.0, 51.2]], "symbols": "O Lu O O Nb O O Nb O O Lu O O Lu O O Nb O O Nb O O Lu O O Lu O O Nb O O Nb O O Lu O O Lu O O Nb O O Nb O O Lu O O Lu O O Nb O O Nb O O Lu O O Lu O O Nb O O Nb O O Lu O O Lu O O Nb O O Nb O O Lu O O Lu O O Nb O O Nb O O Lu O O Lu O O Nb O O Nb O O Lu O O Lu O O Nb O O Nb O O Lu O O Lu O O Nb O O Nb O O Lu O O Lu O O Nb O O Nb O O Lu O Cd C N N Cd C N N Cd C N N Cd C N N Cd C N N Cd C N N Cd C N N Cd C N N Cd C N N Cd C N N Cd C N N Cd C N N Cd C N N Cd C N N Cd C N N Cd C N N Cd C N N Cd C N N Cd C N N Cd C N N Cd C N N Cd C N N Cd C N N Cd C N N Cd C N N Cd C N N Cd C N N Cd C N N Cd C N N Cd C N N Cd C N N Cd C N N Cd C N N", "substrate_atoms": 144, "positions_from_the_learned_potential_A": [[-6.18, -0.09, 6.88], [-7.58, -1.72, 7.42], [-9.05, 2.19, 7.5], [-6.47, 2.72, 7.82], [-10.26, 0.86, 8.15], [-8.92, -0.46, 8.5], [-6.52, -1.67, 9.17], [-7.66, 2.81, 9.3], [-6.37, 0.99, 9.74], [-8.85, 1.6, 10.19], [-7.92, -0.46, 10.59], [-6.51, 3.54, 10.57], [-6.82, -2.04, 11.78], [-10.4, 1.99, 11.77], [-9.45, -0.11, 12.2], [-6.94, 0.51, 12.5], [-5.58, -1.42, 13.0], [-6.71, 3.15, 13.3], [-9.3, 2.07, 13.72], [-8.09, 0.7, 14.02], [-6.73, -1.23, 14.53], [-9.24, -0.61, 14.82], [-8.26, -2.72, 15.24], [-6.88, 1.32, 15.28], [-9.48, 1.67, 16.38], [-5.75, -0.24, 16.43], [-7.12, 3.6, 16.84], [-7.29, -1.73, 17.14], [-8.26, 2.29, 17.64], [-7.05, 0.91, 17.95], [-9.65, -0.16, 18.36], [-8.44, -1.53, 18.66], [-9.41, 2.48, 19.17], [-6.9, 3.09, 19.48], [-5.94, 0.99, 19.91], [-7.22, -0.92, 19.91], [-4.81, -0.59, 21.06], [-6.1, -2.47, 21.11], [-7.46, 1.37, 21.58], [-9.97, 2.02, 21.91], [-8.7, 0.13, 22.39], [-7.48, -1.29, 22.58], [-7.44, 3.42, 23.18], [-6.12, 2.06, 23.43], [-9.88, 0.34, 23.84], [-7.23, 0.8, 24.29], [-6.33, -1.27, 24.42], [-8.07, -2.72, 24.83], [-1.16, -0.09, 6.88], [-4.89, 4.22, 7.42], [-4.04, 2.19, 7.5], [-1.45, 2.72, 7.82], [-5.25, 0.86, 8.15], [-3.9, -0.46, 8.5], [-3.84, 4.27, 9.17], [-2.64, 2.81, 9.3], [-1.35, 0.99, 9.74], [-3.83, 1.6, 10.19], [-2.9, -0.46, 10.59], [-1.49, 3.54, 10.57], [-4.14, 3.91, 11.78], [-5.39, 1.99, 11.77], [-4.43, -0.11, 12.2], [-1.93, 0.51, 12.5], [-2.9, 4.52, 13.0], [-1.69, 3.15, 13.3], [-4.28, 2.07, 13.72], [-3.07, 0.7, 14.02], [-4.05, 4.71, 14.53], [-4.22, -0.61, 14.82], [-5.58, 3.23, 15.24], [-1.86, 1.32, 15.28], [-4.46, 1.67, 16.38], [-0.74, -0.24, 16.43], [-2.1, 3.6, 16.84], [-4.61, 4.22, 17.14], [-3.25, 2.29, 17.64], [-2.03, 0.91, 17.95], [-4.63, -0.16, 18.36], [-3.42, -1.53, 18.66], [-4.39, 2.48, 19.17], [-1.88, 3.1, 19.46], [-0.92, 0.99, 19.89], [-2.19, -0.92, 19.89], [-2.14, 5.37, 21.05], [-3.42, 3.44, 21.08], [-2.45, 1.35, 21.5], [-4.95, 1.95, 21.87], [-3.64, 0.11, 22.34], [-4.83, 4.58, 22.5], [-2.39, 3.42, 23.11], [-1.05, 2.08, 23.44], [-4.85, 0.24, 23.78], [-2.22, 0.75, 24.17], [-3.67, 4.64, 24.3], [-5.15, 2.96, 24.77], [-11.2, -0.09, 6.88], [-12.59, -1.72, 7.42], [-11.74, -3.75, 7.5], [-9.16, -3.23, 7.82], [-12.95, -5.08, 8.15], [-13.94, -0.46, 8.5], [-11.54, -1.67, 9.17], [-10.34, -3.13, 9.3], [-11.39, 0.99, 9.74], [-11.53, -4.34, 10.19], [-12.94, -0.46, 10.59], [-9.19, -2.4, 10.57], [-11.84, -2.04, 11.78], [-13.09, -3.95, 11.77], [-14.47, -0.11, 12.2], [-11.96, 0.51, 12.5], [-10.6, -1.42, 13.0], [-9.39, -2.8, 13.3], [-11.98, -3.87, 13.72], [-13.11, 0.7, 14.02], [-11.75, -1.23, 14.53], [-14.26, -0.61, 14.82], [-13.28, -2.72, 15.24], [-11.9, 1.32, 15.28], [-12.16, -4.28, 16.38], [-10.77, -0.24, 16.43], [-9.8, -2.34, 16.84], [-12.31, -1.73, 17.14], [-10.95, -3.65, 17.64], [-12.07, 0.91, 17.95], [-14.67, -0.16, 18.36], [-13.46, -1.53, 18.66], [-12.09, -3.46, 19.17], [-9.59, -2.83, 19.47], [-10.96, 1.01, 19.9], [-12.23, -0.9, 19.89], [-9.84, -0.54, 21.08], [-11.14, -2.45, 21.09], [-10.13, -4.51, 21.52], [-12.64, -3.96, 21.84], [-13.7, 0.17, 22.3], [-12.53, -1.27, 22.5], [-10.15, -2.4, 23.13], [-8.84, -3.75, 23.43], [-12.54, -5.69, 23.78], [-12.34, 0.89, 24.13], [-11.47, -1.15, 24.36], [-12.73, -3.01, 24.68], [-5.91, 2.08, 44.12], [-10.53, 1.1, 44.32], [-8.06, -3.62, 44.31], [-10.66, -0.13, 44.31], [-6.47, -2.87, 42.7], [-7.63, 0.1, 42.51], [-7.36, 1.29, 42.51], [-11.37, -5.05, 42.5], [-5.91, 2.08, 40.78], [-10.53, 1.09, 40.82], [-10.16, 2.26, 40.83], [-10.91, -0.08, 40.82], [-6.47, -2.88, 39.06], [-7.64, 0.1, 39.06], [-7.2, 1.25, 39.06], [-11.53, -5.02, 39.05], [-5.91, 2.08, 37.29], [-10.54, 1.09, 37.29], [-10.1, 2.24, 37.29], [-10.97, -0.06, 37.28], [-6.47, -2.88, 35.52], [-7.64, 0.1, 35.52], [-7.2, 1.25, 35.52], [-11.53, -5.02, 35.52], [-5.91, 2.08, 33.75], [-10.54, 1.09, 33.75], [-10.1, 2.24, 33.75], [-10.97, -0.06, 33.75], [-6.47, -2.88, 31.98], [-7.64, 0.1, 31.98], [-7.2, 1.25, 31.98], [-11.53, -5.02, 31.98], [-5.94, 2.1, 30.22], [-10.51, 1.07, 30.23], [-10.14, 2.23, 30.27], [-10.87, -0.11, 30.2], [-6.47, -2.96, 28.4], [-7.63, 0.05, 28.34], [-7.29, 1.23, 28.38], [-11.36, -5.21, 28.34], [-9.18, -2.31, 26.76], [-10.59, 0.52, 26.87], [-10.39, 1.64, 27.22], [-10.87, -0.68, 26.57], [-9.37, -1.88, 44.12], [-1.27, 3.08, 44.32], [-13.86, -1.64, 44.31], [-1.41, 1.86, 44.31], [-12.26, -0.89, 42.7], [-11.09, -3.86, 42.51], [-10.82, -2.67, 42.51], [-4.45, 2.87, 42.5], [-9.37, -1.88, 40.78], [-1.27, 3.07, 40.82], [-13.62, -1.7, 40.83], [-1.65, 1.9, 40.82], [-12.27, -0.9, 39.06], [-11.1, -3.86, 39.06], [-10.67, -2.71, 39.06], [-4.61, 2.91, 39.05], [-9.37, -1.89, 37.29], [-1.28, 3.07, 37.29], [-13.56, -1.72, 37.29], [-1.71, 1.92, 37.28], [-12.27, -0.9, 35.52], [-11.1, -3.86, 35.52], [-10.67, -2.71, 35.52], [-4.61, 2.91, 35.52], [-9.37, -1.89, 33.75], [-1.28, 3.07, 33.75], [-13.56, -1.72, 33.75], [-1.71, 1.92, 33.75], [-12.27, -0.9, 31.98], [-11.1, -3.86, 31.98], [-10.67, -2.71, 31.98], [-4.61, 2.91, 31.98], [-9.32, -1.9, 30.23], [-1.26, 3.08, 30.25], [-13.59, -1.69, 30.17], [-1.64, 1.92, 30.31], [-12.18, -1.06, 28.5], [-11.01, -4.04, 28.44], [-10.68, -2.87, 28.53], [-4.66, 3.05, 28.46], [-0.31, 0.57, 26.81], [-1.93, 3.39, 26.67], [-2.37, 4.41, 26.15], [-1.54, 2.36, 27.2], [-0.11, 0.1, 44.12], [-4.73, -0.88, 44.32], [-4.6, 0.34, 44.31], [-4.87, -2.11, 44.31], [-3.01, 1.09, 42.7], [-4.17, 4.06, 42.51], [-1.56, -0.69, 42.51], [-7.91, -1.09, 42.5], [-0.11, 0.1, 40.78], [-4.74, -0.89, 40.82], [-4.36, 0.28, 40.83], [-5.11, -2.06, 40.82], [-3.01, 1.09, 39.06], [-4.18, 4.06, 39.06], [-3.74, 5.21, 39.06], [-8.07, -1.05, 39.05], [-0.11, 0.1, 37.29], [-4.74, -0.89, 37.29], [-4.31, 0.26, 37.29], [-5.17, -2.04, 37.28], [-3.01, 1.09, 35.52], [-4.18, 4.06, 35.52], [-3.74, 5.21, 35.52], [-8.07, -1.05, 35.52], [-0.11, 0.1, 33.75], [-4.74, -0.89, 33.75], [-4.31, 0.26, 33.75], [-5.17, -2.04, 33.75], [-3.01, 1.09, 31.98], [-4.18, 4.06, 31.98], [-3.74, 5.21, 31.98], [-8.07, -1.05, 31.98], [-0.11, 0.07, 30.23], [-4.78, -0.87, 30.21], [-4.42, 0.3, 30.27], [-5.16, -2.04, 30.16], [-3.12, 1.23, 28.5], [-4.3, 4.23, 28.5], [-1.61, -0.54, 28.55], [-7.98, -1.13, 28.33], [-5.94, 2.23, 26.73], [-4.94, -0.83, 26.8], [-4.62, 0.31, 27.01], [-5.32, -2.0, 26.52]], "relaxed_positions_A": [[-6.18, -0.09, 6.88], [-7.58, -1.72, 7.42], [-9.05, 2.19, 7.5], [-6.47, 2.72, 7.82], [-10.26, 0.86, 8.15], [-8.92, -0.46, 8.5], [-6.52, -1.67, 9.17], [-7.66, 2.81, 9.3], [-6.37, 0.99, 9.74], [-8.85, 1.6, 10.19], [-7.92, -0.46, 10.59], [-6.51, 3.54, 10.57], [-6.82, -2.04, 11.78], [-10.4, 1.99, 11.77], [-9.45, -0.11, 12.2], [-6.94, 0.51, 12.5], [-5.58, -1.42, 13.0], [-6.71, 3.15, 13.3], [-9.3, 2.07, 13.72], [-8.09, 0.7, 14.02], [-6.73, -1.23, 14.53], [-9.24, -0.61, 14.82], [-8.26, -2.72, 15.24], [-6.88, 1.32, 15.28], [-9.48, 1.67, 16.38], [-5.75, -0.24, 16.43], [-7.12, 3.6, 16.84], [-7.29, -1.73, 17.14], [-8.26, 2.29, 17.64], [-7.05, 0.91, 17.95], [-9.65, -0.16, 18.36], [-8.44, -1.53, 18.66], [-9.41, 2.48, 19.17], [-6.9, 3.08, 19.47], [-5.94, 0.98, 19.88], [-7.22, -0.91, 19.91], [-4.82, -0.6, 21.02], [-6.1, -2.48, 21.07], [-7.45, 1.37, 21.54], [-9.96, 2.03, 21.85], [-8.68, 0.11, 22.33], [-7.45, -1.3, 22.54], [-7.42, 3.42, 23.13], [-6.09, 2.06, 23.37], [-9.85, 0.34, 23.79], [-7.19, 0.79, 24.25], [-6.3, -1.26, 24.34], [-8.02, -2.72, 24.77], [-1.16, -0.09, 6.88], [-4.89, 4.22, 7.42], [-4.04, 2.19, 7.5], [-1.45, 2.72, 7.82], [-5.25, 0.86, 8.15], [-3.9, -0.46, 8.5], [-3.84, 4.27, 9.17], [-2.64, 2.81, 9.3], [-1.35, 0.99, 9.74], [-3.83, 1.6, 10.19], [-2.9, -0.46, 10.59], [-1.49, 3.54, 10.57], [-4.14, 3.91, 11.78], [-5.39, 1.99, 11.77], [-4.43, -0.11, 12.2], [-1.93, 0.51, 12.5], [-2.9, 4.52, 13.0], [-1.69, 3.15, 13.3], [-4.28, 2.07, 13.72], [-3.07, 0.7, 14.02], [-4.05, 4.71, 14.53], [-4.22, -0.61, 14.82], [-5.58, 3.23, 15.24], [-1.86, 1.32, 15.28], [-4.46, 1.67, 16.38], [-0.74, -0.24, 16.43], [-2.1, 3.6, 16.84], [-4.61, 4.22, 17.14], [-3.25, 2.29, 17.64], [-2.03, 0.91, 17.95], [-4.63, -0.16, 18.36], [-3.42, -1.53, 18.66], [-4.39, 2.48, 19.17], [-1.87, 3.09, 19.46], [-0.92, 0.99, 19.87], [-2.18, -0.92, 19.89], [-2.15, 5.37, 21.04], [-3.41, 3.44, 21.05], [-2.45, 1.36, 21.46], [-4.94, 1.95, 21.81], [-3.63, 0.09, 22.27], [-4.81, 4.56, 22.46], [-2.37, 3.42, 23.08], [-1.03, 2.1, 23.41], [-4.81, 0.24, 23.73], [-2.17, 0.75, 24.15], [-3.66, 4.65, 24.24], [-5.12, 2.97, 24.71], [-11.2, -0.09, 6.88], [-12.59, -1.72, 7.42], [-11.74, -3.75, 7.5], [-9.16, -3.23, 7.82], [-12.95, -5.08, 8.15], [-13.94, -0.46, 8.5], [-11.54, -1.67, 9.17], [-10.34, -3.13, 9.3], [-11.39, 0.99, 9.74], [-11.53, -4.34, 10.19], [-12.94, -0.46, 10.59], [-9.19, -2.4, 10.57], [-11.84, -2.04, 11.78], [-13.09, -3.95, 11.77], [-14.47, -0.11, 12.2], [-11.96, 0.51, 12.5], [-10.6, -1.42, 13.0], [-9.39, -2.8, 13.3], [-11.98, -3.87, 13.72], [-13.11, 0.7, 14.02], [-11.75, -1.23, 14.53], [-14.26, -0.61, 14.82], [-13.28, -2.72, 15.24], [-11.9, 1.32, 15.28], [-12.16, -4.28, 16.38], [-10.77, -0.24, 16.43], [-9.8, -2.34, 16.84], [-12.31, -1.73, 17.14], [-10.95, -3.65, 17.64], [-12.07, 0.91, 17.95], [-14.67, -0.16, 18.36], [-13.46, -1.53, 18.66], [-12.09, -3.46, 19.17], [-9.58, -2.84, 19.47], [-10.96, 1.01, 19.88], [-12.23, -0.89, 19.89], [-9.84, -0.55, 21.05], [-11.13, -2.46, 21.06], [-10.12, -4.5, 21.48], [-12.63, -3.96, 21.81], [-13.69, 0.17, 22.27], [-12.51, -1.28, 22.47], [-10.13, -2.4, 23.09], [-8.81, -3.75, 23.38], [-12.5, -5.69, 23.77], [-12.3, 0.88, 24.08], [-11.44, -1.14, 24.28], [-12.69, -3.0, 24.65], [-5.89, 2.1, 44.02], [-10.52, 1.11, 44.22], [-8.05, -3.61, 44.21], [-10.65, -0.11, 44.21], [-6.46, -2.86, 42.6], [-7.62, 0.12, 42.42], [-7.35, 1.31, 42.41], [-11.36, -5.04, 42.4], [-5.9, 2.09, 40.68], [-10.52, 1.1, 40.72], [-10.15, 2.28, 40.73], [-10.89, -0.07, 40.72], [-6.46, -2.86, 38.96], [-7.63, 0.11, 38.96], [-7.19, 1.26, 38.96], [-11.52, -5.0, 38.96], [-5.9, 2.09, 37.19], [-10.53, 1.1, 37.19], [-10.09, 2.25, 37.19], [-10.96, -0.05, 37.19], [-6.46, -2.86, 35.42], [-7.63, 0.11, 35.42], [-7.19, 1.26, 35.42], [-11.52, -5.0, 35.42], [-5.9, 2.09, 33.65], [-10.53, 1.1, 33.65], [-10.09, 2.25, 33.65], [-10.96, -0.05, 33.65], [-6.46, -2.86, 31.88], [-7.63, 0.11, 31.88], [-7.19, 1.26, 31.88], [-11.52, -5.0, 31.88], [-5.93, 2.12, 30.11], [-10.5, 1.07, 30.13], [-10.12, 2.24, 30.17], [-10.88, -0.1, 30.08], [-6.46, -2.97, 28.29], [-7.63, 0.06, 28.26], [-7.28, 1.23, 28.29], [-11.36, -5.21, 28.21], [-9.16, -2.3, 26.66], [-10.59, 0.52, 26.78], [-10.4, 1.64, 27.14], [-10.87, -0.68, 26.49], [-9.36, -1.86, 44.02], [-1.26, 3.09, 44.22], [-13.85, -1.63, 44.21], [-1.39, 1.87, 44.21], [-12.25, -0.87, 42.6], [-11.08, -3.84, 42.42], [-10.81, -2.65, 42.41], [-4.44, 2.89, 42.4], [-9.36, -1.87, 40.68], [-1.26, 3.09, 40.72], [-13.61, -1.69, 40.73], [-1.64, 1.91, 40.72], [-12.26, -0.88, 38.96], [-11.09, -3.85, 38.96], [-10.66, -2.7, 38.96], [-4.6, 2.92, 38.96], [-9.36, -1.87, 37.19], [-1.27, 3.08, 37.19], [-13.55, -1.71, 37.19], [-1.7, 1.93, 37.19], [-12.26, -0.88, 35.42], [-11.09, -3.85, 35.42], [-10.66, -2.7, 35.42], [-4.6, 2.92, 35.42], [-9.36, -1.87, 33.65], [-1.27, 3.08, 33.65], [-13.55, -1.71, 33.65], [-1.7, 1.93, 33.65], [-12.26, -0.88, 31.88], [-11.09, -3.85, 31.88], [-10.66, -2.7, 31.88], [-4.6, 2.92, 31.88], [-9.31, -1.89, 30.13], [-1.24, 3.09, 30.16], [-13.57, -1.68, 30.07], [-1.62, 1.94, 30.23], [-12.19, -1.08, 28.37], [-10.99, -4.04, 28.34], [-10.65, -2.87, 28.45], [-4.66, 3.06, 28.37], [-0.27, 0.65, 26.63], [-1.93, 3.41, 26.61], [-2.38, 4.43, 26.1], [-1.53, 2.38, 27.14], [-0.1, 0.12, 44.02], [-4.72, -0.87, 44.22], [-4.59, 0.35, 44.21], [-4.86, -2.09, 44.21], [-2.99, 1.11, 42.6], [-4.16, 4.08, 42.42], [-1.55, -0.67, 42.41], [-7.9, -1.07, 42.4], [-0.1, 0.11, 40.68], [-4.73, -0.88, 40.72], [-4.35, 0.3, 40.73], [-5.1, -2.05, 40.72], [-3.0, 1.1, 38.96], [-4.16, 4.07, 38.96], [-3.73, 5.22, 38.96], [-8.06, -1.04, 38.96], [-0.1, 0.11, 37.19], [-4.73, -0.88, 37.19], [-4.3, 0.27, 37.19], [-5.16, -2.03, 37.19], [-3.0, 1.1, 35.42], [-4.16, 4.07, 35.42], [-3.73, 5.22, 35.42], [-8.06, -1.04, 35.42], [-0.1, 0.11, 33.65], [-4.73, -0.88, 33.65], [-4.3, 0.27, 33.65], [-5.16, -2.03, 33.65], [-3.0, 1.1, 31.88], [-4.16, 4.07, 31.88], [-3.73, 5.22, 31.88], [-8.06, -1.04, 31.88], [-0.1, 0.09, 30.1], [-4.78, -0.86, 30.12], [-4.4, 0.31, 30.18], [-5.15, -2.03, 30.07], [-3.1, 1.24, 28.4], [-4.3, 4.24, 28.42], [-1.6, -0.54, 28.46], [-7.98, -1.12, 28.26], [-5.93, 2.22, 26.63], [-4.92, -0.84, 26.73], [-4.6, 0.31, 26.93], [-5.32, -1.99, 26.44]], "largest_force_eV_per_A": 0.031}, "notes_on_the_results": {"warnings": ["The joined cell has rearranged, moving an atom of N in CdCN₂ by 1.6 Å, and another search could end elsewhere."]}, "run_times": ["structure search with the learned potential PET-MAD and D3 (276 atoms): 1,407 s on 16 vCPUs (AMD EPYC).", "r²SCAN+rVV10 potentials and edges of a bulk crystal in our DFT code (12 atoms): 8 s on 16 vCPUs (AMD EPYC).", "HSE06 band edges of a bulk crystal in our DFT code (12 atoms): 42 s on 16 vCPUs (AMD EPYC).", "r²SCAN+rVV10 potentials and edges of a bulk crystal in our DFT code (4 atoms): 4 s on 16 vCPUs (AMD EPYC).", "HSE06 band edges of a bulk crystal in our DFT code (4 atoms): 6 s on 16 vCPUs (AMD EPYC).", "r²SCAN+rVV10 relaxation of a slab in our DFT code, 3 runs (144 to 276 atoms): 1,835 to 12,756 s each on 16 vCPUs (Intel Xeon).", "r²SCAN+rVV10 single point of a slab in our DFT code, 2 runs (144 to 276 atoms): 606 to 3,877 s each on 16 vCPUs (Intel Xeon).", "r²SCAN+rVV10 relaxation of a slab in our DFT code (132 atoms): 217 s on 16 vCPUs (Intel Xeon).", "r²SCAN+rVV10 single point of a slab in our DFT code (132 atoms): 107 s on 16 vCPUs (Intel Xeon)."]}